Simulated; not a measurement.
{"material": "F-43m GaAs(110) on P-4m2 Si₃Ge(112) [diamond structure (110)]", "family": "junctions of semiconductors and insulators", "design": {"substrate": "Si3Ge", "film": "GaAs", "fit": 1}, "method": "One abrupt interface between two stoichiometric slabs in vacuum, at 0 K, with the film strained to the substrate. Indices are on the axes of each space group's standard setting. Each crystal was relaxed beforehand in r²SCAN+rVV10 in VASP. The learned potential PET-MAD ranked its faces and endings, and with D3 chose the arrangement, and but for magnetic metals and some other magnets set the film's thinning and inner displacements and each slab's far face, which DFT holds as they are. r²SCAN+rVV10 in our DFT code (PAW, 480 eV, dipole correction) relaxed up to 6 Å on each side of the interface, and the same atoms of each slab alone, for up to three pairs of endings. The values are those of the pair with the highest work of separation less the cost of its two cuts, which is the potential's less what the bare slabs gain in DFT. Band edges are those of the unstrained bulk crystals in HSE06, plus any spin–orbit shift from r²SCAN in VASP, lined up by the atoms' potentials in each slab's middle, and followed to the interface along any field there.", "check_against_measurements": {"summary": "The valence offsets were compared with published measurements on 103 pairs, whatever face was measured, and the conduction offsets on 40, many of them derived from measured gaps. They were 0.91 and 0.93 eV off (root mean square). Half of the valence offsets were within 0.38 eV, but 19 missed by over 1 eV, and the worst by 3.9 eV. Sorted afterwards, those with a face that is said to be made neutral by a partly filled plane, or with a warning of a field, did no better than predicting no change, and those with a gap of over 6 eV were about 1.2 eV off. The work and the dipole are unchecked. About a fifth of the library was added after this comparison: most of its magnets, ordered alloys and semimetals, every crystal of over 24 atoms, and those with Pr, Nd or a noble gas.", "properties": {"valence offset": {"bar": "missed, with a mean error in a change of 0.92 eV, against a bar of 0.35 and 1.76 for predicting no change", "least_change_taken_as_resolved": "0.95 eV"}, "conduction offset": {"bar": "missed, with a mean error in a change of 0.70 eV, against a bar of 0.35 and 1.42 for predicting no change", "least_change_taken_as_resolved": "0.95 eV"}}}, "known_limit": "Our DFT code often warns that a k-mesh, which is shifted off Γ, lacks the crystal's symmetry. For 107 bulk crystals with that warning, the HSE06 gaps were within 0.1 eV of VASP's. Its effect on the slabs is untested.", "warnings": ["Si₃Ge is a small ordered cell, which stands for a crystal whose mixed atoms are usually disordered. Its gap and band edges may differ from a random one's by a few tenths of an eV.", "Nothing tests how far the two crystals would react in time, or whether this interface could be grown. Other faces, endings or oxygen contents can give very different values."], "caution": "Some of these results are doubtful; see the notes after them.", "substrate": {"formula": "Si3Ge", "space_group": "P-4m2", "lattice_lengths_A": [3.868, 3.868, 5.496], "face": "(112)", "cells_in_the_ending": 1, "outer_planes_before_relaxing": "Si₃Ge, Si₃Ge at 2.0 Å", "on_the_relaxed_bare_face": "each element's outermost atom lies at a depth of 0.0 Å for Ge and 0.3 Å for Si", "hse06_gap_eV": 0.82, "r2scan_rvv10_gap_without_spin_orbit_coupling_eV": 0.47, "spin_orbit_coupling_included": true, "bare_ionisation_energy_eV": 5.23, "bare_electron_affinity_eV": 4.41}, "film": {"formula": "GaAs", "space_group": "F-43m", "lattice_lengths_A": [5.65, 5.65, 5.65], "face": "(110)", "cells_in_the_ending": 1, "outer_planes_before_relaxing": "GaAs, GaAs at 2.0 Å", "on_the_relaxed_bare_face": "each element's outermost atom lies at a depth of 0.0 Å for As and 0.7 Å for Ga", "note": "The lattice lengths are the unstrained crystal's, and the bare levels the strained film's.", "hse06_gap_eV": 1.31, "r2scan_rvv10_gap_without_spin_orbit_coupling_eV": 1.02, "spin_orbit_coupling_included": true, "bare_ionisation_energy_eV": 5.1, "bare_electron_affinity_eV": 3.8}, "fit": "2 cells of GaAs(110) on 1 of Si₃Ge(112), with [001] along [1-10], in 42.4 Å² and 100 atoms; the film is strained by −2.9% and −3.2% in the plane and +1.9% along its normal", "values": {"valence_offset_eV": -0.1, "conduction_offset_eV": 0.38, "work_of_separation_J_per_m2": 2.46, "shortest_distance_across_A": 2.37, "interface_dipole_eV": -0.23, "alignment": "between types I and II, as the two valence edges are nearly level"}, "standard_errors": {}, "definitions": {"valence_offset_eV": "The film's valence edge less the substrate's.", "conduction_offset_eV": "The film's conduction edge less the substrate's.", "work_of_separation_J_per_m2": "The energy to part the interface into two relaxed slabs, with the film still strained.", "shortest_distance_across_A": "The shortest distance between an atom of the substrate and one of the film.", "interface_dipole_eV": "How far joining raises the film's levels against the substrate's, from where a common vacuum level puts them."}, "search": ["the learned potential PET-MAD, with D3's dispersion, relaxed 32 placings, and has a work of separation of 2.46 J/m² for this one", "Si₃Ge ends, before relaxing and in one cell of its face, in Si₃Ge, Si₃Ge at 2.0 Å", "GaAs ends, before relaxing and in one cell of its face, in GaAs, GaAs at 2.0 Å", "Si₃Ge's indices are on its ordered cell's axes, and its (112) is the (110) face of its parent diamond structure", "the far face of Si₃Ge, away from the interface, is capped with hydrogen, which the count of atoms includes"], "other_endings": [], "bonding": "shortest distance across 2.37 Å (As–Si, the film's atom first); contacts within 1.17 times their covalent radii and 0.7 Å of both atoms' shortest: As–Si 4.7 per nm² at 2.37 Å, Ga–Si 2.4 per nm² at 2.39 Å, Ga–Ge 2.4 per nm² at 2.41 Å", "structure": {"cell_A": [[5.47, 0.0, 0.0], [0.0, 7.754, 0.0], [0.0, 0.0, 60.48]], "symbols": "Si Ge Si Si Si Ge Si Si Si Ge Si Si Si Ge Si Si Si Ge Si Si Si Ge Si Si Si Ge Si Si Si Ge Si Si Si Ge Si Si Si Ge Si Si Si Ge Si Si Si Ge Si Si H H H H Ga As Ga As Ga As Ga As Ga As Ga As Ga As Ga As Ga As Ga As Ga As Ga As Ga As Ga As Ga As Ga As Ga As Ga As Ga As Ga As Ga As Ga As Ga As Ga As", "substrate_atoms": 52, "positions_from_the_learned_potential_A": [[1.41, 3.8, 7.88], [2.72, 5.78, 7.9], [2.72, 1.87, 7.92], [1.35, 7.72, 7.92], [4.11, 1.85, 9.8], [0.01, 3.82, 9.81], [5.47, 7.69, 9.83], [4.1, 5.77, 9.84], [1.37, 7.66, 11.73], [2.73, 1.87, 11.75], [2.74, 5.75, 11.76], [1.37, 3.84, 11.78], [4.1, 5.72, 13.67], [0.0, 7.68, 13.69], [0.0, 3.8, 13.69], [4.1, 1.89, 13.71], [1.37, 3.79, 15.61], [2.74, 5.75, 15.63], [2.74, 1.88, 15.63], [1.37, 7.71, 15.65], [4.1, 1.86, 17.55], [0.0, 3.82, 17.57], [0.0, 7.7, 17.57], [4.1, 5.78, 17.59], [1.37, 7.69, 19.49], [2.74, 1.89, 19.51], [2.74, 5.77, 19.51], [1.37, 3.85, 19.53], [4.1, 5.76, 21.43], [0.0, 7.72, 21.44], [0.0, 3.84, 21.44], [4.1, 1.92, 21.46], [1.37, 3.83, 23.36], [2.74, 5.79, 23.38], [2.74, 1.91, 23.38], [1.37, 7.75, 23.4], [4.1, 1.88, 25.3], [5.47, 3.84, 25.32], [5.47, 7.72, 25.31], [4.1, 5.81, 25.35], [1.36, 7.69, 27.22], [2.72, 1.9, 27.27], [2.73, 5.78, 27.27], [1.37, 3.87, 27.27], [4.14, 5.76, 29.16], [0.03, 7.71, 29.19], [0.02, 3.85, 29.18], [4.17, 1.92, 29.18], [0.53, 3.8, 6.67], [3.62, 5.8, 6.66], [3.58, 1.84, 6.69], [0.48, 7.72, 6.7], [4.69, 1.88, 53.12], [0.42, 7.7, 53.82], [1.52, 7.7, 51.61], [2.94, 1.88, 51.48], [4.29, 1.89, 49.45], [0.23, 7.7, 49.5], [1.54, 7.7, 47.44], [2.94, 1.89, 47.44], [4.27, 1.89, 45.4], [0.21, 7.71, 45.4], [1.54, 7.7, 43.37], [2.94, 1.89, 43.37], [4.27, 1.89, 41.33], [0.21, 7.71, 41.33], [1.54, 7.7, 39.3], [2.94, 1.89, 39.3], [4.27, 1.89, 37.26], [0.21, 7.71, 37.26], [1.54, 7.71, 35.24], [2.94, 1.89, 35.22], [4.28, 1.9, 33.2], [0.21, 7.71, 33.2], [1.47, 7.71, 31.13], [2.9, 1.91, 31.17], [4.69, 5.76, 53.12], [0.42, 3.82, 53.82], [1.52, 3.82, 51.61], [2.94, 5.76, 51.48], [4.29, 5.76, 49.45], [0.23, 3.83, 49.5], [1.54, 3.83, 47.44], [2.94, 5.77, 47.44], [4.27, 5.77, 45.4], [0.21, 3.83, 45.4], [1.54, 3.83, 43.37], [2.94, 5.77, 43.37], [4.27, 5.77, 41.33], [0.21, 3.83, 41.33], [1.54, 3.83, 39.3], [2.94, 5.77, 39.3], [4.27, 5.77, 37.26], [0.21, 3.83, 37.26], [1.54, 3.83, 35.24], [2.94, 5.77, 35.22], [4.28, 5.77, 33.2], [0.22, 3.83, 33.2], [1.43, 3.84, 31.1], [2.9, 5.76, 31.17]], "relaxed_positions_A": [[1.41, 3.8, 7.88], [2.72, 5.78, 7.9], [2.72, 1.87, 7.92], [1.35, 7.72, 7.92], [4.11, 1.85, 9.8], [0.01, 3.82, 9.81], [5.47, 7.69, 9.83], [4.1, 5.77, 9.84], [1.37, 7.66, 11.73], [2.73, 1.87, 11.75], [2.74, 5.75, 11.76], [1.37, 3.84, 11.78], [4.1, 5.72, 13.67], [0.0, 7.68, 13.69], [0.0, 3.8, 13.69], [4.1, 1.89, 13.71], [1.37, 3.79, 15.61], [2.74, 5.75, 15.63], [2.74, 1.88, 15.63], [1.37, 7.71, 15.65], [4.1, 1.86, 17.55], [0.0, 3.82, 17.57], [0.0, 7.7, 17.57], [4.1, 5.78, 17.59], [1.37, 7.69, 19.49], [2.74, 1.89, 19.51], [2.74, 5.77, 19.51], [1.37, 3.85, 19.53], [4.1, 5.76, 21.43], [0.0, 7.72, 21.44], [0.0, 3.84, 21.44], [4.1, 1.92, 21.46], [1.37, 3.83, 23.36], [2.74, 5.79, 23.38], [2.74, 1.91, 23.38], [1.37, 7.75, 23.4], [4.1, 1.89, 25.31], [5.47, 3.84, 25.31], [5.47, 7.72, 25.32], [4.1, 5.8, 25.35], [1.36, 7.7, 27.23], [2.73, 1.9, 27.27], [2.73, 5.79, 27.27], [1.37, 3.87, 27.27], [4.13, 5.76, 29.17], [0.03, 7.71, 29.2], [0.02, 3.85, 29.19], [4.17, 1.92, 29.18], [0.53, 3.8, 6.67], [3.62, 5.8, 6.66], [3.58, 1.84, 6.69], [0.48, 7.72, 6.7], [4.69, 1.89, 53.15], [0.42, 7.7, 53.85], [1.52, 7.71, 51.64], [2.94, 1.89, 51.51], [4.29, 1.9, 49.48], [0.23, 7.71, 49.52], [1.53, 7.71, 47.47], [2.94, 1.9, 47.47], [4.27, 1.9, 45.43], [0.21, 7.71, 45.43], [1.53, 7.71, 43.4], [2.94, 1.9, 43.4], [4.27, 1.9, 41.36], [0.21, 7.71, 41.36], [1.53, 7.71, 39.32], [2.94, 1.9, 39.32], [4.27, 1.9, 37.29], [0.21, 7.71, 37.29], [1.53, 7.71, 35.25], [2.94, 1.9, 35.25], [4.27, 1.9, 33.21], [0.21, 7.72, 33.22], [1.47, 7.71, 31.14], [2.9, 1.92, 31.18], [4.69, 5.77, 53.15], [0.42, 3.83, 53.85], [1.52, 3.83, 51.64], [2.94, 5.77, 51.51], [4.29, 5.77, 49.48], [0.23, 3.83, 49.52], [1.53, 3.83, 47.47], [2.94, 5.77, 47.47], [4.27, 5.77, 45.43], [0.21, 3.84, 45.43], [1.53, 3.83, 43.4], [2.94, 5.77, 43.4], [4.27, 5.77, 41.36], [0.21, 3.84, 41.36], [1.53, 3.83, 39.32], [2.94, 5.77, 39.32], [4.27, 5.77, 37.29], [0.21, 3.84, 37.29], [1.54, 3.84, 35.26], [2.94, 5.78, 35.24], [4.28, 5.77, 33.21], [0.22, 3.83, 33.22], [1.43, 3.84, 31.12], [2.9, 5.76, 31.19]], "largest_force_eV_per_A": 0.013}, "notes_on_the_results": {"warnings": ["Alone, the slab of Si₃Ge has states deep in its gap, as a face that isn't fully reconstructed does. Its bare levels, the dipole and the work may therefore be far from a real surface's, and so may the line-up where the crystals hardly bond."]}, "run_times": ["structure search with the learned potential PET-MAD and D3 (100 atoms): 138 s on 16 vCPUs (Intel Xeon).", "r²SCAN+rVV10 potentials and edges of a bulk crystal in our DFT code, 2 runs (2 to 4 atoms): 4 to 9 s each on 16 vCPUs (AMD EPYC, Intel Xeon).", "HSE06 band edges of a bulk crystal in our DFT code, 2 runs (2 to 4 atoms): 7 to 11 s each on 16 vCPUs (AMD EPYC, Intel Xeon).", "r²SCAN+rVV10 relaxation of a slab in our DFT code, 3 runs (48 to 100 atoms): 84 to 171 s each on 16 vCPUs (AMD EPYC, Intel Xeon).", "r²SCAN+rVV10 single point of a slab in our DFT code, 3 runs (48 to 100 atoms): 29 to 122 s each on 16 vCPUs (AMD EPYC)."]}